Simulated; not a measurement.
{"material": "Ia-3 Gd₂O₃(110) on I-42d CuAlS₂(110)", "family": "junctions of semiconductors and insulators", "design": {"substrate": "CuAlS2", "film": "Gd2O3", "fit": 1}, "method": "One abrupt interface between two stoichiometric slabs in vacuum, at 0 K, with the film strained to the substrate. Indices are on the axes of each space group's standard setting. Each crystal was relaxed beforehand in r²SCAN+rVV10 in VASP. The learned potential PET-MAD ranked its faces and endings, and with D3 chose the arrangement, and but for magnetic metals and some other magnets set the film's thinning and inner displacements and each slab's far face, which DFT holds as they are. r²SCAN+rVV10 in our DFT code (PAW, 480 eV, dipole correction) relaxed up to 6 Å on each side of the interface, and the same atoms of each slab alone, for up to three pairs of endings. The values are those of the pair with the highest work of separation less the cost of its two cuts, which is the potential's less what the bare slabs gain in DFT. Band edges are those of the unstrained bulk crystals in HSE06, plus any spin–orbit shift from r²SCAN in VASP, lined up by the atoms' potentials in each slab's middle, and followed to the interface along any field there.", "check_against_measurements": {"summary": "The valence offsets were compared with published measurements on 103 pairs, whatever face was measured, and the conduction offsets on 40, many of them derived from measured gaps. They were 0.91 and 0.93 eV off (root mean square). Half of the valence offsets were within 0.38 eV, but 19 missed by over 1 eV, and the worst by 3.9 eV. Sorted afterwards, those with a face that is said to be made neutral by a partly filled plane, or with a warning of a field, did no better than predicting no change, and those with a gap of over 6 eV were about 1.2 eV off. The work and the dipole are unchecked. About a fifth of the library was added after this comparison: most of its magnets, ordered alloys and semimetals, every crystal of over 24 atoms, and those with Pr, Nd or a noble gas.", "properties": {"valence offset": {"bar": "missed, with a mean error in a change of 0.92 eV, against a bar of 0.35 and 1.76 for predicting no change", "least_change_taken_as_resolved": "0.95 eV"}, "conduction offset": {"bar": "missed, with a mean error in a change of 0.70 eV, against a bar of 0.35 and 1.42 for predicting no change", "least_change_taken_as_resolved": "0.95 eV"}}}, "known_limit": "Where our DFT code holds a lanthanide's 4f shell in the core, it uses pslibrary's PAW files with an added f projector. That projector was set by agreement with VASP, so a repeat in VASP isn't wholly independent. Our DFT code often warns that a k-mesh, which is shifted off Γ, lacks the crystal's symmetry. For 107 bulk crystals with that warning, the HSE06 gaps were within 0.1 eV of VASP's. Its effect on the slabs is untested.", "warnings": ["The 4f electrons of Gd are held in the core, as for a trivalent atom, by pslibrary's PAW files with an added f projector that was set by agreement with VASP.", "Only those faces of Gd₂O₃ that have small cells were tried, so it may have one of lower energy.", "Nothing tests how far the two crystals would react in time, or whether this interface could be grown. Other faces, endings or oxygen contents can give very different values."], "substrate": {"formula": "CuAlS2", "space_group": "I-42d", "lattice_lengths_A": [5.277, 5.277, 10.446], "face": "(110)", "cells_in_the_ending": 1, "outer_planes_before_relaxing": "CuAlS₂, CuAlS₂ at 1.9 Å", "on_the_relaxed_bare_face": "each element's outermost atom lies at a depth of 0.0 Å for S, 0.9 Å for Cu and 0.9 Å for Al", "hse06_gap_eV": 3.14, "r2scan_rvv10_gap_without_spin_orbit_coupling_eV": 2.24, "spin_orbit_coupling_included": true, "bare_ionisation_energy_eV": 6.41, "bare_electron_affinity_eV": 3.28}, "film": {"formula": "Gd2O3", "space_group": "Ia-3", "lattice_lengths_A": [10.717, 10.717, 10.717], "face": "(110)", "cells_in_the_ending": 1, "outer_planes_before_relaxing": "Gd₃O₃, GdO₃ at 0.4 Å, GdO₃ at 1.9 Å, Gd₃O₂ at 2.2 Å", "on_the_relaxed_bare_face": "each element's outermost atom lies at a depth of 0.0 Å for Gd and 0.0 Å for O", "note": "The lattice lengths are the unstrained crystal's, and the bare levels the strained film's.", "hse06_gap_eV": 5.39, "r2scan_rvv10_gap_without_spin_orbit_coupling_eV": 4.34, "spin_orbit_coupling_included": true, "bare_ionisation_energy_eV": 5.63, "bare_electron_affinity_eV": 0.24}, "fit": "2 cells of Gd₂O₃(110) on 4 of CuAlS₂(110), with [001] along [001], in 155.9 Å² and 360 atoms; the film is strained by −1.5% and −2.5% in the plane and +1.8% along its normal", "values": {"valence_offset_eV": -2.62, "conduction_offset_eV": -0.37, "work_of_separation_J_per_m2": 1.83, "shortest_distance_across_A": 1.76, "interface_dipole_eV": -3.41, "alignment": "staggered (type II), with the lower conduction edge in Gd₂O₃ and the higher valence edge in CuAlS₂"}, "standard_errors": {}, "definitions": {"valence_offset_eV": "The film's valence edge less the substrate's.", "conduction_offset_eV": "The film's conduction edge less the substrate's.", "work_of_separation_J_per_m2": "The energy to part the interface into two relaxed slabs, with the film still strained.", "shortest_distance_across_A": "The shortest distance between an atom of the substrate and one of the film.", "interface_dipole_eV": "How far joining raises the film's levels against the substrate's, from where a common vacuum level puts them."}, "search": ["the learned potential PET-MAD, with D3's dispersion, relaxed 64 placings of 2 pairs of endings, and has a work of separation of 1.88 J/m² for this one", "CuAlS₂ ends, before relaxing and in one cell of its face, in CuAlS₂, CuAlS₂ at 1.9 Å", "Gd₂O₃ ends, before relaxing and in one cell of its face, in Gd₃O₃, GdO₃ at 0.4 Å, GdO₃ at 1.9 Å, Gd₃O₂ at 2.2 Å", "the potential has no spin, and was given Y in place of Gd"], "other_endings": ["in the same DFT with Gd₂O₃ ending in GdO₃, Gd₃O₂ at 0.4 Å, O at 0.6 Å, Gd₃O₃ at 2.1 Å, which ranks 0.19 J/m² behind: valence offset −2.18 eV, conduction offset +0.08 eV, dipole −2.73 eV and work of separation 1.65 J/m², with a bare ionisation energy of 5.86 eV for Gd₂O₃ and O–Al nearest across (its joined cell's furthest atom, of Al, moved 0.85 Å)"], "bonding": "shortest distance across 1.76 Å (O–Al, the film's atom first); contacts within 1.17 times their covalent radii and 0.7 Å of both atoms' shortest: O–Al 3.8 per nm² at 1.76–1.89 Å, O–Cu 2.6 per nm² at 2.02–2.11 Å, Gd–S 5.1 per nm² at 2.63–2.91 Å", "structure": {"cell_A": [[-8.5, 6.073, 0.0], [-8.677, -12.145, 0.0], [0.0, 0.0, 50.4]], "symbols": "S Cu Al S S Cu Al S S Cu Al S S Cu Al S S Cu Al S S Cu Al S S Cu Al S S Cu Al S S Cu Al S S Cu Al S S Cu Al S S Cu Al S S Cu Al S S Cu Al S S Cu Al S S Cu Al S S Cu Al S S Cu Al S S Cu Al S S Cu Al S S Cu Al S S Cu Al S S Cu Al S S Cu Al S S Cu Al S S Cu Al S S Cu Al S S Cu Al S S Cu Al S S Cu Al S S Cu Al S S Cu Al S S Cu Al S S Cu Al S S Cu Al S S Cu Al S S Cu Al S S Cu Al S S Cu Al S S Cu Al S O Gd O O Gd Gd O O Gd O Gd O O O Gd Gd O O O Gd O Gd O O Gd Gd O O Gd O Gd O O O Gd Gd O O O Gd O Gd O O Gd Gd O O Gd O Gd O O O Gd Gd O O O Gd O Gd O O Gd Gd O O Gd O Gd O O O Gd Gd O O O Gd O Gd O O Gd Gd O O Gd O Gd O O O Gd Gd O O O Gd O Gd O O Gd Gd O O Gd O Gd O O O Gd Gd O O O Gd O Gd O O Gd Gd O O Gd O Gd O O O Gd Gd O O O Gd O Gd O O Gd Gd O O Gd O Gd O O O Gd Gd O O O Gd O Gd O O Gd Gd O O Gd O Gd O O O Gd Gd O O O Gd O Gd O O Gd Gd O O Gd O Gd O O O Gd Gd O O O Gd", "substrate_atoms": 160, "positions_from_the_learned_potential_A": [[-11.76, -0.74, 7.03], [-7.89, -5.9, 7.94], [-5.67, -2.65, 7.95], [-7.54, -3.72, 7.4], [-10.72, -3.89, 9.21], [-12.64, -0.24, 9.05], [-8.63, -3.05, 9.23], [-8.5, -0.79, 9.3], [-7.55, -3.8, 11.09], [-5.38, -3.05, 11.05], [-7.52, -6.06, 11.09], [-11.74, -0.75, 11.12], [-8.55, -0.74, 12.94], [-8.59, -3.04, 12.97], [-4.34, -6.07, 12.97], [-10.75, -3.82, 12.99], [-11.79, -0.78, 14.81], [-7.55, -6.07, 14.83], [-5.38, -3.04, 14.83], [-7.51, -3.78, 14.86], [-10.72, -3.78, 16.67], [-4.34, -6.07, 16.7], [-8.59, -3.04, 16.7], [-8.58, -0.78, 16.72], [-7.54, -3.82, 18.54], [-5.38, -3.04, 18.56], [-7.55, -6.07, 18.56], [-11.76, -0.74, 18.59], [-8.54, -0.77, 20.38], [-8.49, -3.09, 20.53], [-12.83, 0.0, 20.44], [-10.71, -3.83, 20.38], [-11.71, -0.81, 22.24], [-7.52, -5.88, 22.22], [-5.49, -3.06, 22.17], [-7.59, -3.66, 22.51], [-10.71, -3.95, 23.96], [-10.62, -6.27, 24.16], [-8.99, -2.69, 24.8], [-8.53, -0.64, 24.09], [-5.34, -0.74, 7.03], [-9.97, 0.17, 7.94], [-7.75, 3.42, 7.95], [-9.62, 2.35, 7.4], [-4.3, -3.89, 9.21], [-6.22, -0.24, 9.05], [-2.21, -3.05, 9.23], [-2.08, -0.79, 9.3], [-9.63, 2.27, 11.09], [-7.46, 3.02, 11.05], [-9.6, 0.01, 11.09], [-5.32, -0.75, 11.12], [-2.13, -0.74, 12.94], [-2.17, -3.04, 12.97], [-6.42, 0.0, 12.97], [-4.33, -3.82, 12.99], [-5.37, -0.78, 14.81], [-9.63, 0.0, 14.83], [-7.46, 3.04, 14.83], [-9.59, 2.3, 14.86], [-4.3, -3.78, 16.67], [-6.42, 0.0, 16.7], [-2.17, -3.04, 16.7], [-2.16, -0.78, 16.72], [-9.62, 2.26, 18.54], [-7.46, 3.04, 18.56], [-9.63, 0.0, 18.56], [-5.34, -0.74, 18.59], [-2.12, -0.78, 20.36], [-10.6, 2.97, 20.52], [-6.42, -0.01, 20.46], [-4.31, -3.81, 20.4], [-5.33, -0.78, 22.3], [-9.59, 0.13, 22.22], [-7.57, 3.01, 22.23], [-9.67, 2.36, 22.47], [-4.29, -3.91, 23.89], [-12.79, -0.13, 24.08], [-2.45, -2.74, 24.61], [-1.9, -0.69, 23.98], [-16.09, -6.82, 7.03], [-3.55, 0.17, 7.94], [-10.01, -8.72, 7.95], [-11.88, -9.79, 7.4], [-6.38, 2.18, 9.21], [-8.3, 5.83, 9.05], [-4.29, 3.02, 9.23], [-12.84, -6.86, 9.3], [-3.21, 2.27, 11.09], [-9.72, -9.12, 11.05], [-3.19, 0.01, 11.09], [-16.08, -6.82, 11.12], [-12.89, -6.81, 12.94], [-12.93, -9.11, 12.97], [-0.0, 0.0, 12.97], [-6.41, 2.26, 12.99], [-7.45, 5.29, 14.81], [-3.21, 0.0, 14.83], [-9.72, -9.11, 14.83], [-11.85, -9.85, 14.86], [-6.38, 2.3, 16.67], [-0.0, 0.0, 16.7], [-4.25, 3.04, 16.7], [-12.92, -6.85, 16.72], [-3.2, 2.26, 18.54], [-9.72, -9.11, 18.56], [-3.21, 0.0, 18.56], [-16.1, -6.81, 18.59], [-12.88, -6.82, 20.39], [-4.25, 3.03, 20.44], [-8.5, 6.05, 20.45], [-6.41, 2.25, 20.43], [-16.04, -6.87, 22.24], [-3.18, -0.02, 22.25], [-9.73, -9.12, 22.22], [-11.86, -9.87, 22.33], [-6.39, 2.3, 24.07], [-6.38, 0.0, 24.19], [-12.95, -9.0, 24.14], [-12.82, -6.82, 24.02], [-9.68, -6.82, 7.03], [-14.31, -5.9, 7.94], [-12.09, -2.65, 7.95], [-13.96, -3.72, 7.4], [-8.64, -9.96, 9.21], [-10.56, -6.31, 9.05], [-6.55, -9.13, 9.23], [-6.42, -6.86, 9.3], [-13.97, -3.8, 11.09], [-11.8, -3.05, 11.05], [-13.94, -6.06, 11.09], [-9.66, -6.82, 11.12], [-6.47, -6.81, 12.94], [-6.51, -9.11, 12.97], [-10.76, -6.07, 12.97], [-8.67, -9.89, 12.99], [-9.71, -6.85, 14.81], [-13.97, -6.07, 14.83], [-11.8, -3.04, 14.83], [-13.93, -3.78, 14.86], [-8.64, -9.85, 16.67], [-10.76, -6.07, 16.7], [-6.51, -9.11, 16.7], [-6.5, -6.85, 16.72], [-13.96, -3.82, 18.54], [-11.8, -3.04, 18.56], [-13.97, -6.07, 18.56], [-9.68, -6.81, 18.59], [-6.47, -6.82, 20.4], [-14.98, -3.05, 20.47], [-10.74, -6.08, 20.44], [-8.65, -9.91, 20.41], [-9.62, -6.88, 22.22], [-13.95, -5.98, 22.24], [-11.76, -3.07, 22.2], [-13.94, -3.71, 22.41], [-8.62, -9.87, 24.04], [-16.91, -6.1, 24.22], [-6.6, -8.9, 24.22], [-6.49, -6.72, 24.1], [-11.09, -8.27, 43.37], [-6.45, 0.43, 43.2], [-4.33, 0.91, 43.32], [-9.32, 4.18, 43.16], [-13.12, -8.95, 43.02], [-8.87, -12.01, 42.97], [-8.41, -9.86, 43.11], [-4.79, -3.7, 42.82], [-11.16, -6.18, 42.83], [-6.63, 2.47, 42.77], [-10.03, -9.14, 41.65], [-16.1, -6.58, 41.4], [-5.88, -0.48, 41.36], [-1.48, 0.71, 41.37], [-3.7, 0.35, 41.26], [-8.09, -5.73, 41.33], [-3.34, -1.84, 41.11], [-12.26, -9.48, 41.09], [-9.95, -6.96, 41.12], [-5.45, -2.71, 41.01], [-6.83, -6.69, 39.68], [-8.79, -11.78, 39.57], [-8.97, -9.46, 39.61], [-13.01, -6.96, 39.42], [-11.0, -5.92, 39.34], [-6.67, 0.17, 39.34], [-8.91, 4.25, 39.28], [-4.45, 0.69, 39.12], [-4.62, 3.0, 39.11], [-6.62, -2.09, 39.03], [-7.93, -6.1, 37.72], [-3.5, -1.83, 37.63], [-1.12, 0.68, 37.62], [-10.09, -6.94, 37.56], [-9.69, -9.15, 37.47], [-5.37, -3.06, 37.48], [-11.9, -9.48, 37.38], [-7.51, -8.3, 37.33], [-5.82, 3.86, 37.32], [-3.33, 0.36, 37.22], [-15.28, -5.23, 35.87], [-2.28, -2.68, 35.8], [-8.6, -5.13, 35.78], [-4.83, 0.97, 35.63], [-0.25, 0.17, 35.55], [-4.5, 3.21, 35.55], [-12.84, -6.7, 35.47], [-9.16, -9.7, 35.32], [-6.9, -9.12, 35.29], [-2.4, -0.49, 35.23], [-5.75, -3.05, 33.87], [-11.86, -9.59, 33.78], [-10.25, -6.54, 33.76], [-5.78, 3.75, 33.71], [-8.08, -5.69, 33.62], [-3.71, 0.37, 33.61], [-7.67, -7.89, 33.53], [-16.55, -6.41, 33.48], [-5.59, -0.86, 33.46], [-9.83, -8.74, 33.37], [-2.46, -0.61, 32.01], [-13.06, -8.74, 31.94], [-4.65, -3.39, 31.91], [-8.77, -9.98, 31.78], [-6.67, 0.17, 31.69], [-11.0, -5.9, 31.69], [-4.66, 1.21, 31.6], [-8.78, -5.38, 31.47], [-0.36, -0.02, 31.44], [-10.96, -8.15, 31.37], [-3.59, 0.02, 30.05], [-7.8, -7.89, 29.92], [-5.36, 3.68, 29.92], [-5.76, -0.86, 29.88], [-5.38, -3.04, 29.85], [-9.7, -9.14, 29.83], [-16.12, -6.45, 29.74], [-3.21, -2.19, 29.67], [-1.55, 0.86, 29.69], [-7.65, -5.69, 29.58], [-11.06, -8.36, 28.19], [-6.52, 0.35, 28.12], [-4.33, 0.93, 28.12], [-9.07, 4.01, 27.97], [-4.52, 3.15, 27.9], [-8.9, -11.93, 27.93], [-8.49, -9.72, 27.8], [-4.96, -3.62, 27.69], [-11.14, -6.1, 27.7], [-6.68, 2.55, 27.52], [-10.11, -9.19, 26.34], [-16.1, -6.52, 26.11], [-5.83, -0.54, 26.15], [-1.8, 0.85, 26.7], [-3.67, 0.26, 25.97], [-8.1, -5.75, 26.07], [-3.45, -2.02, 26.01], [-3.68, 2.6, 25.69], [-9.86, -6.96, 25.94], [-5.63, -2.65, 25.87], [-11.0, 0.84, 43.37], [-6.54, -8.68, 43.2], [-12.91, -2.13, 43.32], [-9.41, -4.93, 43.16], [-4.53, -5.91, 43.02], [-8.78, -2.9, 42.97], [-8.32, -0.75, 43.11], [-13.37, -6.74, 42.82], [-2.57, -3.14, 42.83], [-6.72, -6.64, 42.77], [-9.94, -0.03, 41.65], [-7.51, -3.54, 41.4], [-14.47, -3.52, 41.36], [-10.07, -2.33, 41.37], [-12.29, -2.69, 41.26], [-8.0, 3.38, 41.33], [-11.93, -4.88, 41.11], [-12.18, -0.37, 41.09], [-9.86, 2.15, 41.12], [-14.04, -5.74, 41.01], [-6.74, 2.42, 39.68], [-8.7, -2.67, 39.57], [-8.88, -0.35, 39.61], [-4.42, -3.92, 39.42], [-2.41, -2.88, 39.34], [-6.76, -8.94, 39.34], [-9.0, -4.86, 39.28], [-13.04, -2.35, 39.12], [-4.71, -6.11, 39.11], [-15.21, -5.12, 39.03], [-7.84, 3.01, 37.72], [-12.08, -4.87, 37.63], [-9.71, -2.36, 37.62], [-10.01, 2.17, 37.56], [-9.6, -0.04, 37.47], [-13.96, -6.1, 37.48], [-11.81, -0.37, 37.38], [-7.42, 0.81, 37.33], [-5.9, -5.25, 37.32], [-11.92, -2.67, 37.22], [-6.69, -2.2, 35.87], [-10.87, -5.72, 35.8], [-8.51, 3.98, 35.78], [-13.42, -2.06, 35.63], [-8.84, -2.86, 35.55], [-4.59, -5.9, 35.55], [-4.25, -3.67, 35.47], [-9.07, -0.59, 35.32], [-6.81, -0.01, 35.29], [-10.99, -3.53, 35.23], [-14.34, -6.09, 33.87], [-11.77, -0.49, 33.78], [-10.17, 2.57, 33.76], [-5.86, -5.36, 33.71], [-7.99, 3.42, 33.62], [-12.3, -2.67, 33.61], [-7.58, 1.21, 33.53], [-7.96, -3.37, 33.48], [-14.18, -3.89, 33.46], [-9.74, 0.36, 33.37], [-11.05, -3.65, 32.01], [-4.47, -5.71, 31.94], [-13.23, -6.42, 31.91], [-8.68, -0.87, 31.78], [-6.76, -8.94, 31.69], [-2.42, -2.87, 31.69], [-13.24, -1.83, 31.6], [-8.69, 3.73, 31.47], [-8.95, -3.06, 31.44], [-10.87, 0.95, 31.37], [-12.19, -3.07, 30.04], [-7.73, 1.22, 29.95], [-5.46, -5.38, 29.94], [-14.34, -3.9, 29.84], [-13.93, -6.12, 29.82], [-9.6, 0.0, 29.82], [-7.56, -3.38, 29.71], [-11.76, -5.29, 29.68], [-10.18, -2.18, 29.63], [-7.56, 3.4, 29.58], [-10.92, 0.93, 28.21], [-6.6, -8.7, 28.14], [-12.89, -2.03, 28.13], [-9.14, -5.07, 27.97], [-4.58, -5.87, 27.89], [-8.88, -2.82, 27.97], [-8.5, -0.61, 27.84], [-13.46, -6.78, 27.69], [-2.58, -3.0, 27.75], [-6.74, -6.52, 27.56], [-9.99, 0.1, 26.26], [-7.77, -3.5, 25.86], [-14.49, -3.34, 25.79], [-10.07, -2.2, 26.21], [-12.25, -2.58, 26.04], [-7.96, 3.51, 26.08], [-12.22, -4.62, 26.66], [-12.11, -0.32, 25.97], [-9.89, 2.37, 25.73], [-14.07, -5.6, 25.97]], "relaxed_positions_A": [[-11.76, -0.74, 7.03], [-7.89, -5.9, 7.94], [-5.67, -2.65, 7.95], [-7.54, -3.72, 7.4], [-10.72, -3.89, 9.21], [-12.64, -0.24, 9.05], [-8.63, -3.05, 9.23], [-8.5, -0.79, 9.3], [-7.55, -3.8, 11.09], [-5.38, -3.05, 11.05], [-7.52, -6.06, 11.09], [-11.74, -0.75, 11.12], [-8.55, -0.74, 12.94], [-8.59, -3.04, 12.97], [-4.34, -6.07, 12.97], [-10.75, -3.82, 12.99], [-11.79, -0.78, 14.81], [-7.55, -6.07, 14.83], [-5.38, -3.04, 14.83], [-7.51, -3.78, 14.86], [-10.72, -3.78, 16.67], [-4.34, -6.07, 16.7], [-8.59, -3.04, 16.7], [-8.58, -0.78, 16.72], [-7.54, -3.82, 18.54], [-5.38, -3.04, 18.56], [-7.55, -6.07, 18.56], [-11.76, -0.74, 18.59], [-8.54, -0.75, 20.39], [-8.51, -3.07, 20.53], [-12.83, 0.0, 20.43], [-10.71, -3.82, 20.4], [-11.7, -0.82, 22.23], [-7.51, -5.9, 22.25], [-5.52, -3.07, 22.15], [-7.61, -3.66, 22.54], [-10.75, -3.96, 24.01], [-10.65, -6.29, 24.16], [-9.05, -2.67, 24.82], [-8.55, -0.64, 24.11], [-5.34, -0.74, 7.03], [-9.97, 0.17, 7.94], [-7.75, 3.42, 7.95], [-9.62, 2.35, 7.4], [-4.3, -3.89, 9.21], [-6.22, -0.24, 9.05], [-2.21, -3.05, 9.23], [-2.08, -0.79, 9.3], [-9.63, 2.27, 11.09], [-7.46, 3.02, 11.05], [-9.6, 0.01, 11.09], [-5.32, -0.75, 11.12], [-2.13, -0.74, 12.94], [-2.17, -3.04, 12.97], [-6.42, 0.0, 12.97], [-4.33, -3.82, 12.99], [-5.37, -0.78, 14.81], [-9.63, 0.0, 14.83], [-7.46, 3.04, 14.83], [-9.59, 2.3, 14.86], [-4.3, -3.78, 16.67], [-6.42, 0.0, 16.7], [-2.17, -3.04, 16.7], [-2.16, -0.78, 16.72], [-9.62, 2.26, 18.54], [-7.46, 3.04, 18.56], [-9.63, 0.0, 18.56], [-5.34, -0.74, 18.59], [-2.12, -0.77, 20.37], [-10.61, 2.99, 20.52], [-6.42, -0.0, 20.44], [-4.31, -3.81, 20.4], [-5.33, -0.79, 22.31], [-9.59, 0.14, 22.22], [-7.58, 3.01, 22.23], [-9.68, 2.38, 22.51], [-4.3, -3.9, 23.87], [-12.74, -0.11, 24.07], [-2.47, -2.73, 24.59], [-1.89, -0.67, 24.03], [-16.09, -6.82, 7.03], [-3.55, 0.17, 7.94], [-10.01, -8.72, 7.95], [-11.88, -9.79, 7.4], [-6.38, 2.18, 9.21], [-8.3, 5.83, 9.05], [-4.29, 3.02, 9.23], [-12.84, -6.86, 9.3], [-3.21, 2.27, 11.09], [-9.72, -9.12, 11.05], [-3.19, 0.01, 11.09], [-16.08, -6.82, 11.12], [-12.89, -6.81, 12.94], [-12.93, -9.11, 12.97], [0.0, 0.0, 12.97], [-6.41, 2.26, 12.99], [-7.45, 5.29, 14.81], [-3.21, 0.0, 14.83], [-9.72, -9.11, 14.83], [-11.85, -9.85, 14.86], [-6.38, 2.3, 16.67], [0.0, 0.0, 16.7], [-4.25, 3.04, 16.7], [-12.92, -6.85, 16.72], [-3.2, 2.26, 18.54], [-9.72, -9.11, 18.56], [-3.21, 0.0, 18.56], [-16.1, -6.81, 18.59], [-12.87, -6.82, 20.39], [-4.25, 3.03, 20.44], [-8.5, 6.05, 20.44], [-6.41, 2.26, 20.45], [-16.04, -6.87, 22.25], [-3.16, -0.03, 22.26], [-9.75, -9.11, 22.2], [-11.88, -9.87, 22.35], [-6.39, 2.3, 24.08], [-6.38, -0.02, 24.19], [-12.96, -8.99, 24.14], [-12.86, -6.81, 24.04], [-9.68, -6.82, 7.03], [-14.31, -5.9, 7.94], [-12.09, -2.65, 7.95], [-13.96, -3.72, 7.4], [-8.64, -9.96, 9.21], [-10.56, -6.31, 9.05], [-6.55, -9.13, 9.23], [-6.42, -6.86, 9.3], [-13.97, -3.8, 11.09], [-11.8, -3.05, 11.05], [-13.94, -6.06, 11.09], [-9.66, -6.82, 11.12], [-6.47, -6.81, 12.94], [-6.51, -9.11, 12.97], [-10.76, -6.07, 12.97], [-8.67, -9.89, 12.99], [-9.71, -6.85, 14.81], [-13.97, -6.07, 14.83], [-11.8, -3.04, 14.83], [-13.93, -3.78, 14.86], [-8.64, -9.85, 16.67], [-10.76, -6.07, 16.7], [-6.51, -9.11, 16.7], [-6.5, -6.85, 16.72], [-13.96, -3.82, 18.54], [-11.8, -3.04, 18.56], [-13.97, -6.07, 18.56], [-9.68, -6.81, 18.59], [-6.47, -6.81, 20.41], [-14.98, -3.04, 20.46], [-10.74, -6.07, 20.42], [-8.65, -9.91, 20.42], [-9.63, -6.87, 22.23], [-13.94, -5.98, 22.22], [-11.78, -3.08, 22.21], [-13.96, -3.71, 22.44], [-8.65, -9.85, 24.05], [-16.9, -6.08, 24.21], [-6.63, -8.89, 24.21], [-6.47, -6.71, 24.13], [-11.13, -8.27, 43.52], [-6.49, 0.43, 43.35], [-4.37, 0.92, 43.47], [-9.36, 4.19, 43.31], [-13.16, -8.94, 43.17], [-8.91, -12.0, 43.12], [-8.45, -9.85, 43.26], [-4.83, -3.7, 42.97], [-11.2, -6.17, 42.98], [-6.67, 2.47, 42.92], [-10.07, -9.13, 41.8], [-16.14, -6.57, 41.55], [-5.92, -0.48, 41.51], [-1.52, 0.72, 41.52], [-3.74, 0.35, 41.41], [-8.13, -5.72, 41.48], [-3.38, -1.83, 41.26], [-12.3, -9.47, 41.24], [-9.99, -6.95, 41.27], [-5.49, -2.7, 41.16], [-6.87, -6.68, 39.83], [-8.83, -11.77, 39.72], [-9.01, -9.45, 39.76], [-13.05, -6.96, 39.57], [-11.04, -5.91, 39.49], [-6.71, 0.18, 39.49], [-8.95, 4.26, 39.43], [-4.49, 0.69, 39.27], [-4.66, 3.0, 39.26], [-6.67, -2.08, 39.18], [-7.97, -6.09, 37.87], [-3.54, -1.83, 37.78], [-1.16, 0.69, 37.77], [-10.13, -6.93, 37.71], [-9.73, -9.14, 37.62], [-5.41, -3.06, 37.63], [-11.94, -9.47, 37.53], [-7.55, -8.29, 37.48], [-5.86, 3.87, 37.47], [-3.37, 0.37, 37.37], [-15.32, -5.23, 36.02], [-2.32, -2.68, 35.95], [-8.64, -5.13, 35.93], [-4.87, 0.98, 35.78], [-0.29, 0.18, 35.7], [-4.54, 3.21, 35.7], [-12.88, -6.7, 35.62], [-9.2, -9.7, 35.47], [-6.94, -9.11, 35.44], [-2.44, -0.49, 35.38], [-5.79, -3.05, 34.02], [-11.9, -9.59, 33.93], [-10.29, -6.53, 33.91], [-5.82, 3.76, 33.86], [-8.12, -5.69, 33.77], [-3.75, 0.38, 33.76], [-7.71, -7.89, 33.68], [-16.59, -6.4, 33.63], [-5.63, -0.85, 33.61], [-9.87, -8.74, 33.52], [-2.5, -0.61, 32.16], [-13.1, -8.74, 32.09], [-4.69, -3.38, 32.06], [-8.81, -9.97, 31.93], [-6.71, 0.18, 31.84], [-11.05, -5.9, 31.84], [-4.7, 1.22, 31.75], [-8.82, -5.37, 31.62], [-0.4, -0.02, 31.59], [-11.0, -8.15, 31.52], [-3.63, 0.04, 30.13], [-7.82, -7.9, 30.03], [-5.38, 3.66, 30.01], [-5.81, -0.84, 29.99], [-5.41, -3.03, 29.94], [-9.74, -9.12, 29.91], [-16.16, -6.45, 29.87], [-3.23, -2.17, 29.78], [-1.57, 0.88, 29.81], [-7.7, -5.69, 29.66], [-11.09, -8.33, 28.26], [-6.56, 0.34, 28.18], [-4.36, 0.91, 28.18], [-9.09, 4.01, 28.03], [-4.55, 3.15, 27.93], [-8.93, -11.93, 28.0], [-8.55, -9.7, 27.87], [-5.05, -3.56, 27.74], [-11.19, -6.07, 27.75], [-6.75, 2.54, 27.59], [-10.14, -9.19, 26.34], [-16.17, -6.5, 26.14], [-5.9, -0.52, 26.18], [-1.89, 0.85, 26.83], [-3.73, 0.27, 25.92], [-8.14, -5.75, 26.06], [-3.51, -2.01, 25.99], [-3.7, 2.63, 25.71], [-9.93, -6.93, 25.97], [-5.7, -2.64, 25.83], [-11.04, 0.84, 43.52], [-6.58, -8.68, 43.35], [-12.95, -2.12, 43.47], [-9.45, -4.92, 43.31], [-4.57, -5.9, 43.17], [-8.82, -2.89, 43.12], [-8.36, -0.74, 43.26], [-13.41, -6.73, 42.97], [-2.61, -3.14, 42.98], [-6.76, -6.63, 42.92], [-9.98, -0.02, 41.8], [-7.55, -3.54, 41.55], [-14.51, -3.51, 41.51], [-10.11, -2.32, 41.52], [-12.33, -2.68, 41.41], [-8.04, 3.39, 41.48], [-11.97, -4.87, 41.26], [-12.22, -0.37, 41.24], [-9.9, 2.16, 41.27], [-14.08, -5.74, 41.16], [-6.78, 2.42, 39.83], [-8.74, -2.66, 39.72], [-8.92, -0.35, 39.76], [-4.46, -3.92, 39.57], [-2.45, -2.87, 39.49], [-6.8, -8.93, 39.49], [-9.04, -4.85, 39.43], [-13.08, -2.34, 39.27], [-4.75, -6.1, 39.26], [-15.25, -5.12, 39.18], [-7.88, 3.02, 37.87], [-12.12, -4.86, 37.78], [-9.75, -2.35, 37.77], [-10.05, 2.17, 37.71], [-9.64, -0.03, 37.62], [-14.0, -6.09, 37.63], [-11.85, -0.36, 37.53], [-7.46, 0.81, 37.48], [-5.94, -5.24, 37.47], [-11.96, -2.67, 37.37], [-6.73, -2.19, 36.02], [-10.91, -5.71, 35.95], [-8.55, 3.98, 35.93], [-13.46, -2.06, 35.78], [-8.88, -2.86, 35.7], [-4.63, -5.9, 35.7], [-4.29, -3.66, 35.62], [-9.11, -0.59, 35.47], [-6.85, -0.0, 35.44], [-11.03, -3.52, 35.38], [-14.38, -6.08, 34.02], [-11.81, -0.48, 33.93], [-10.21, 2.58, 33.91], [-5.9, -5.35, 33.86], [-8.03, 3.42, 33.77], [-12.34, -2.66, 33.76], [-7.62, 1.22, 33.68], [-8.0, -3.37, 33.63], [-14.22, -3.89, 33.61], [-9.78, 0.37, 33.52], [-11.09, -3.64, 32.16], [-4.51, -5.7, 32.09], [-13.27, -6.42, 32.06], [-8.72, -0.86, 31.93], [-6.8, -8.93, 31.84], [-2.46, -2.86, 31.84], [-13.28, -1.82, 31.75], [-8.73, 3.74, 31.62], [-8.99, -3.06, 31.59], [-10.91, 0.96, 31.52], [-12.23, -3.06, 30.12], [-7.77, 1.21, 30.07], [-5.5, -5.38, 30.06], [-14.38, -3.9, 29.95], [-13.96, -6.12, 29.9], [-9.66, 0.02, 29.91], [-7.62, -3.37, 29.82], [-11.77, -5.28, 29.8], [-10.21, -2.17, 29.75], [-7.61, 3.4, 29.66], [-10.96, 0.98, 28.3], [-6.62, -8.7, 28.19], [-12.9, -2.0, 28.2], [-9.17, -5.07, 28.04], [-4.62, -5.83, 27.96], [-8.93, -2.82, 28.03], [-8.58, -0.58, 27.92], [-13.55, -6.76, 27.75], [-2.64, -2.94, 27.78], [-6.8, -6.52, 27.63], [-10.02, 0.13, 26.28], [-7.86, -3.49, 25.91], [-14.57, -3.32, 25.81], [-10.12, -2.17, 26.23], [-12.32, -2.53, 26.0], [-8.0, 3.51, 26.06], [-12.34, -4.53, 26.82], [-12.17, -0.24, 26.0], [-9.95, 2.41, 25.76], [-14.14, -5.57, 25.98]], "largest_force_eV_per_A": 0.05}, "run_times": ["structure search with the learned potential PET-MAD and D3 (360 atoms): 995 s on 16 vCPUs (AMD EPYC).", "r²SCAN+rVV10 potentials and edges of a bulk crystal in our DFT code (8 atoms): 6 s on 16 vCPUs (AMD EPYC).", "HSE06 band edges of a bulk crystal in our DFT code (8 atoms): 15 s on 16 vCPUs (AMD EPYC).", "r²SCAN+rVV10 potentials and edges of a bulk crystal in our DFT code (40 atoms): 15 s on 16 vCPUs (AMD EPYC).", "HSE06 band edges of a bulk crystal in our DFT code (40 atoms): 206 s on 60 vCPUs (AMD EPYC).", "r²SCAN+rVV10 relaxation of a slab in our DFT code, 5 runs (360 atoms): 4,184 to 13,773 s each on 60 vCPUs (AMD EPYC, Intel Xeon).", "r²SCAN+rVV10 single point of a slab in our DFT code, 2 runs (360 atoms): 2,077 to 4,251 s each on 60 vCPUs (Intel Xeon).", "r²SCAN+rVV10 relaxation of a slab in our DFT code (160 atoms): 153 s on 16 vCPUs (AMD EPYC).", "r²SCAN+rVV10 single point of a slab in our DFT code (160 atoms): 121 s on 16 vCPUs (AMD EPYC).", "r²SCAN+rVV10 relaxation of a slab in our DFT code, 2 runs (200 atoms): 2,632 to 2,701 s each on 16 vCPUs (Intel Xeon).", "r²SCAN+rVV10 single point of a slab in our DFT code, 2 runs (200 atoms): 408 to 464 s each on 16 vCPUs (AMD EPYC)."]}